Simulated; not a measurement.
{"formula": "FrNaS", "space_group": "P4/nmm", "property": "Bader charges", "method": {"name": "r²SCAN+rVV10, with Bader's analysis of the density", "program": "our DFT code", "known_error": "In our tests on over 100 crystals, our DFT code's and VASP's mean charges of an element differed by 0.01 e in the median, and by about 0.3 e at most, in perchlorates, where our DFT code's match a calculation with all the electrons."}, "notes": ["A Bader charge is not an oxidation state: in a salt it's usually smaller, and in an alloy it also counts how the atoms share the space.", "Our own script averages the atoms' charges, and gives any maximum of the density on a bond between two like atoms of a non-metal or metalloid to those atoms.", "The values leave out spin–orbit coupling.", "The remaining notes are on the crystal's structure and ground state.", "Rough estimates, from structures that learned potentials relaxed, put some other structures of this formula higher, and DFT didn't calculate them.", "Nearly all the compounds of Fr from which the hull is built are copies of like elements' compounds, so a missing competing phase is likelier than usual.", "The gap in r²SCAN+rVV10 is typically 20 to 30% too narrow, by our tests."], "values": {"mean_charges_e": {"Fr": 0.74, "Na": 0.82, "S": -1.56}, "mean_basin_volumes_Å3": {"Fr": 42.1, "Na": 9.6, "S": 40.2}}, "structure": {"origin_choice": 2, "cell": {"a": 4.8, "c": 7.976}, "sites": [["Fr", "2c", 0.25, 0.25, 0.351], ["Na", "2a", 0.75, 0.25, 0], ["S", "2c", 0.25, 0.25, 0.8138]], "relaxed_in": "r²SCAN+rVV10", "starting_structure": "a guess, made by putting other elements into another crystal's structure, with its cell estimated from like compounds, by learned potentials and a fit to DFT's volumes"}, "ground_state": {"method": "r²SCAN+rVV10", "program": "our DFT code", "energy_above_hull_meV_per_atom": 0, "magnetic_order": "none"}, "run_times": {"this_property": ["Our DFT code, r²SCAN+rVV10 single point with Bader charges (6 atoms, 192 k-points): 18 s on 4 vCPUs (Intel Xeon)."]}}